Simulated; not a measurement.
{"material": "F-43m InP(110) on Fm-3m Rb₂Te(110)", "family": "junctions of semiconductors and insulators", "design": {"substrate": "Rb2Te", "film": "InP", "fit": 1}, "method": "One abrupt interface between two stoichiometric slabs in vacuum, at 0 K, with the film strained to the substrate. Indices are on the axes of each space group's standard setting. Each crystal was relaxed beforehand in r²SCAN+rVV10 in VASP. The learned potential PET-MAD ranked its faces and endings, and with D3 chose the arrangement, and but for magnetic metals and some other magnets set the film's thinning and inner displacements and each slab's far face, which DFT holds as they are. r²SCAN+rVV10 in our DFT code (PAW, 480 eV, dipole correction) relaxed up to 6 Å on each side of the interface, and the same atoms of each slab alone, for up to three pairs of endings. The values are those of the pair with the highest work of separation less the cost of its two cuts, which is the potential's less what the bare slabs gain in DFT. Band edges are those of the unstrained bulk crystals in HSE06, plus any spin–orbit shift from r²SCAN in VASP, lined up by the atoms' potentials in each slab's middle, and followed to the interface along any field there.", "check_against_measurements": {"summary": "The valence offsets were compared with published measurements on 103 pairs, whatever face was measured, and the conduction offsets on 40, many of them derived from measured gaps. They were 0.91 and 0.93 eV off (root mean square). Half of the valence offsets were within 0.38 eV, but 19 missed by over 1 eV, and the worst by 3.9 eV. Sorted afterwards, those with a face that is said to be made neutral by a partly filled plane, or with a warning of a field, did no better than predicting no change, and those with a gap of over 6 eV were about 1.2 eV off. The work and the dipole are unchecked. About a fifth of the library was added after this comparison: most of its magnets, ordered alloys and semimetals, every crystal of over 24 atoms, and those with Pr, Nd or a noble gas.", "properties": {"valence offset": {"bar": "missed, with a mean error in a change of 0.92 eV, against a bar of 0.35 and 1.76 for predicting no change", "least_change_taken_as_resolved": "0.95 eV"}, "conduction offset": {"bar": "missed, with a mean error in a change of 0.70 eV, against a bar of 0.35 and 1.42 for predicting no change", "least_change_taken_as_resolved": "0.95 eV"}}}, "known_limit": "Our DFT code often warns that a k-mesh, which is shifted off Γ, lacks the crystal's symmetry. For 107 bulk crystals with that warning, the HSE06 gaps were within 0.1 eV of VASP's. Its effect on the slabs is untested.", "warnings": ["Nothing tests how far the two crystals would react in time, or whether this interface could be grown. Other faces, endings or oxygen contents can give very different values."], "caution": "Some of these results are doubtful; see the notes after them.", "substrate": {"formula": "Rb2Te", "space_group": "Fm-3m", "lattice_lengths_A": [8.488, 8.488, 8.488], "face": "(110)", "cells_in_the_ending": 1, "outer_planes_before_relaxing": "Rb₂Te, Rb₂Te at 3.0 Å", "on_the_relaxed_bare_face": "each element's outermost atom lies at a depth of 0.0 Å for Rb and 0.1 Å for Te", "hse06_gap_eV": 2.52, "r2scan_rvv10_gap_without_spin_orbit_coupling_eV": 2.21, "spin_orbit_coupling_included": true, "bare_ionisation_energy_eV": 4.2, "bare_electron_affinity_eV": 1.68}, "film": {"formula": "InP", "space_group": "F-43m", "lattice_lengths_A": [5.886, 5.886, 5.886], "face": "(110)", "cells_in_the_ending": 1, "outer_planes_before_relaxing": "InP, InP at 2.1 Å", "on_the_relaxed_bare_face": "each element's outermost atom lies at a depth of 0.0 Å for P and 0.7 Å for In", "note": "The lattice lengths are the unstrained crystal's, and the bare levels the strained film's.", "hse06_gap_eV": 1.38, "r2scan_rvv10_gap_without_spin_orbit_coupling_eV": 1.06, "spin_orbit_coupling_included": true, "bare_ionisation_energy_eV": 5.66, "bare_electron_affinity_eV": 4.28}, "fit": "2 cells of InP(110) on 1 of Rb₂Te(110), with [001] along [1-10], in 50.9 Å² and 62 atoms; the film is strained by +2.0% and +2.0% in the plane and −1.3% along its normal", "values": {"valence_offset_eV": 0.43, "conduction_offset_eV": -0.71, "work_of_separation_J_per_m2": 0.57, "shortest_distance_across_A": 2.85, "interface_dipole_eV": 1.9, "alignment": "straddling (type I), with the lower conduction edge in InP and the higher valence edge in InP"}, "standard_errors": {}, "definitions": {"valence_offset_eV": "The film's valence edge less the substrate's.", "conduction_offset_eV": "The film's conduction edge less the substrate's.", "work_of_separation_J_per_m2": "The energy to part the interface into two relaxed slabs, with the film still strained.", "shortest_distance_across_A": "The shortest distance between an atom of the substrate and one of the film.", "interface_dipole_eV": "How far joining raises the film's levels against the substrate's, from where a common vacuum level puts them."}, "search": ["the learned potential PET-MAD, with D3's dispersion, relaxed 32 placings, and has a work of separation of 0.59 J/m² for this one", "Rb₂Te ends, before relaxing and in one cell of its face, in Rb₂Te, Rb₂Te at 3.0 Å", "InP ends, before relaxing and in one cell of its face, in InP, InP at 2.1 Å"], "other_endings": [], "bonding": "shortest distance across 2.85 Å (In–Te, the film's atom first); contacts within 1.17 times their covalent radii and 0.7 Å of both atoms' shortest: In–Te 2.0 per nm² at 2.85 Å, P–Rb 5.9 per nm² at 3.25–3.70 Å, In–Rb 2.0 per nm² at 3.88 Å", "structure": {"cell_A": [[6.002, 0.0, 0.0], [0.0, 8.488, 0.0], [0.0, 0.0, 51.84]], "symbols": "Rb Rb Te Rb Rb Te Rb Rb Te Rb Rb Te Rb Rb Te Rb Rb Te In P In P In P In P In P In P In P In P In P In P In P In P In P In P In P In P In P In P In P In P In P In P", "substrate_atoms": 18, "positions_from_the_learned_potential_A": [[6.0, 6.22, 6.81], [6.0, 2.26, 6.81], [2.99, 4.24, 6.94], [3.0, 2.11, 9.83], [3.0, 6.38, 9.83], [5.99, 8.49, 9.7], [0.0, 6.37, 12.78], [0.0, 2.12, 12.78], [3.0, 4.24, 12.78], [3.0, 2.12, 15.78], [3.0, 6.37, 15.78], [0.0, 0.0, 15.78], [5.97, 6.37, 18.83], [0.09, 2.2, 18.67], [3.02, 4.26, 18.77], [3.43, 1.59, 21.21], [2.04, 5.18, 22.28], [0.49, 0.02, 21.67], [5.2, 4.83, 44.39], [3.98, 6.95, 45.03], [2.6, 6.95, 42.86], [1.14, 4.83, 42.78], [5.6, 4.83, 40.7], [4.11, 6.95, 40.76], [2.61, 6.95, 38.69], [1.14, 4.83, 38.68], [5.61, 4.82, 36.63], [4.14, 6.95, 36.63], [2.61, 6.95, 34.58], [1.14, 4.83, 34.57], [5.61, 4.82, 32.52], [4.14, 6.95, 32.52], [2.61, 6.95, 30.47], [1.14, 4.83, 30.47], [5.59, 4.82, 28.45], [4.14, 6.96, 28.42], [2.61, 7.0, 26.36], [1.19, 4.82, 26.41], [5.2, 4.87, 24.9], [3.99, 6.95, 24.23], [5.2, 0.59, 44.39], [3.98, 2.71, 45.03], [2.6, 2.71, 42.86], [1.14, 0.58, 42.78], [5.6, 0.59, 40.7], [4.11, 2.71, 40.76], [2.61, 2.7, 38.69], [1.14, 0.58, 38.68], [5.61, 0.58, 36.63], [4.14, 2.7, 36.63], [2.61, 2.7, 34.58], [1.14, 0.58, 34.57], [5.61, 0.58, 32.52], [4.14, 2.7, 32.52], [2.61, 2.7, 30.47], [1.14, 0.58, 30.47], [5.62, 0.59, 28.4], [4.12, 2.7, 28.4], [2.62, 2.65, 26.3], [1.1, 0.59, 26.3], [5.5, 0.54, 24.28], [4.08, 2.75, 24.2]], "relaxed_positions_A": [[6.0, 6.22, 6.81], [6.0, 2.26, 6.81], [2.99, 4.24, 6.94], [3.0, 2.11, 9.83], [3.0, 6.38, 9.83], [5.99, 8.49, 9.7], [0.0, 6.37, 12.78], [0.0, 2.12, 12.78], [3.0, 4.24, 12.78], [3.0, 2.12, 15.78], [3.0, 6.37, 15.78], [0.0, 0.0, 15.78], [5.96, 6.38, 18.84], [0.09, 2.21, 18.68], [3.01, 4.26, 18.76], [3.42, 1.57, 21.22], [2.04, 5.2, 22.29], [0.47, 0.0, 21.66], [5.2, 4.84, 44.4], [3.99, 6.96, 45.04], [2.6, 6.96, 42.87], [1.14, 4.83, 42.79], [5.6, 4.83, 40.71], [4.12, 6.96, 40.77], [2.62, 6.95, 38.69], [1.14, 4.83, 38.69], [5.62, 4.83, 36.64], [4.15, 6.95, 36.64], [2.62, 6.95, 34.58], [1.14, 4.83, 34.58], [5.62, 4.83, 32.53], [4.15, 6.95, 32.53], [2.62, 6.95, 30.47], [1.14, 4.83, 30.47], [5.6, 4.82, 28.45], [4.14, 6.96, 28.42], [2.61, 7.0, 26.35], [1.19, 4.82, 26.41], [5.19, 4.87, 24.9], [4.0, 6.96, 24.23], [5.2, 0.59, 44.4], [3.99, 2.71, 45.04], [2.6, 2.71, 42.87], [1.14, 0.59, 42.79], [5.6, 0.59, 40.71], [4.12, 2.71, 40.77], [2.62, 2.71, 38.69], [1.14, 0.59, 38.69], [5.62, 0.59, 36.64], [4.15, 2.71, 36.64], [2.62, 2.71, 34.58], [1.14, 0.59, 34.58], [5.62, 0.59, 32.53], [4.15, 2.71, 32.53], [2.62, 2.71, 30.47], [1.14, 0.59, 30.47], [5.62, 0.59, 28.41], [4.12, 2.7, 28.4], [2.63, 2.65, 26.3], [1.11, 0.59, 26.31], [5.51, 0.55, 24.29], [4.07, 2.74, 24.18]], "largest_force_eV_per_A": 0.014}, "notes_on_the_results": {"warnings": ["The joined cell has rearranged, moving an atom of Rb in Rb₂Te by 1.6 Å, and another search could end elsewhere."]}, "run_times": ["structure search with the learned potential PET-MAD and D3 (62 atoms): 83 s on 16 vCPUs (AMD EPYC).", "r²SCAN+rVV10 potentials and edges of a bulk crystal in our DFT code, 2 runs (2 to 3 atoms): 4 to 13 s each on 16 vCPUs (AMD EPYC, Intel Xeon).", "HSE06 band edges of a bulk crystal in our DFT code, 2 runs (2 to 3 atoms): 5 to 19 s each on 16 vCPUs (AMD EPYC, Intel Xeon).", "r²SCAN+rVV10 relaxation of a slab in our DFT code, 3 runs (18 to 62 atoms): 20 to 204 s each on 16 vCPUs (Intel Xeon).", "r²SCAN+rVV10 single point of a slab in our DFT code, 3 runs (18 to 62 atoms): 32 to 87 s each on 16 vCPUs (Intel Xeon)."]}